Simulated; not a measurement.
{"property": "energy of a planar fault", "host": "Y", "host_structure": "hcp", "fault": "coherent twin boundary on (1 0 -1 1)", "series": ["The coherent twin boundary on (1 0 -1 1) in hcp crystals", "Planar faults in hcp Y"], "definition": "The energy is the excess over the perfect crystal, for each unit of the fault's area. The crystal is mirrored across the boundary.", "method": "r²SCAN, with plane waves and PAW, in a periodic cell of 24 atoms with no vacuum, and two boundaries in its 33 Å. The learned potential PET-MAD relaxed 44 shaken starts, of which 40 covered the two sides' translations, and 4 in cells doubled in the plane. r²SCAN relaxed the ideal structure, the potential's lowest and a shake of the best, with the atoms and the cell's third vector free. No atom was added or removed. The plane waves faded out smoothly about a cutoff of 300 eV, with Gaussian smearing of 0.2 eV, and energies are taken to zero width. It was relaxed on 11×6×2 (generalised) k-points, and its energy is on 22×12×3 (generalised). r²SCAN gives the perfect crystal a moment of up to 0.64 μB an atom, though it isn't a magnet, so every run was without spin. PBEsol, RPBE and LDA repeated it as single points on r²SCAN's structures, at 300, 300 and 300 eV. The structures were scaled by 0.978 for PBEsol, 1.006 for RPBE and 0.963 for LDA, which brings the pure host to that functional's own volume. There is no spin–orbit coupling, and no vibration or temperature. Neighbours are listed out to 4.34 Å, or to 1.22 times the nearest one's distance if that is more.", "known_errors": "Boundaries of this sort haven't been checked against measurements. Cells half as long again moved 14 faults' energies by 1.2 mJ/m² (0.5%) on average, and at most by 9 (2.5%). A search with about three times the starts changed none of 19 boundaries drawn at random. A metal's expansion is an estimate, corrected by the finer mesh's stress and a guessed stiffness, and can differ by 0.05 Å from its relaxed structure's.", "fault_energy_mJ_per_m2": {"r2SCAN": 58.2, "PBEsol": 55.7, "RPBE": 67.9, "LDA": 45.2}, "agreement": "The methods agree on the sign. They span 22.7, or 40% of their mean size.", "at_the_fault_r2SCAN": {"energy_for_each_cell_of_the_plane_meV": 87.6, "area_of_that_cell_ang2": 24.09, "on_the_coarser_mesh_mJ_per_m2": 57.2, "expansion_along_the_normal_ang": 0.0, "nearest_inequivalent_atoms": [{"element": "Y", "height_ang": -5.34, "neighbours_ang": "1 Y at 3.546, 3 Y at 3.559, 2 Y at 3.567, 2 Y at 3.671, 4 Y at 3.684"}, {"element": "Y", "height_ang": -3.01, "neighbours_ang": "1 Y at 3.356, 1 Y at 3.490, 2 Y at 3.567, 2 Y at 3.620, 2 Y at 3.682, 2 Y at 3.693, 2 Y at 3.835"}, {"element": "Y", "height_ang": -2.54, "neighbours_ang": "1 Y at 3.490, 2 Y at 3.519, 1 Y at 3.594, 2 Y at 3.620, 2 Y at 3.671, 2 Y at 3.682, 2 Y at 3.695"}, {"element": "Y", "height_ang": 0.0, "neighbours_ang": "2 Y at 3.356, 6 Y at 3.520, 1 Y at 3.541, 2 Y at 3.682"}, {"element": "Y", "height_ang": 0.0, "neighbours_ang": "2 Y at 3.521, 1 Y at 3.541, 2 Y at 3.682, 4 Y at 3.695, 4 Y at 3.835"}]}, "starts_on_the_coarser_mesh_r2SCAN": [{"start": "the ideal structure", "atoms": 24, "energy_mJ_per_m2": 57.2, "sideways_move_from_the_ideal_ang": 0.01, "ended": "as the one given"}, {"start": "the potential's lowest", "atoms": 24, "energy_mJ_per_m2": 57.1, "sideways_move_from_the_ideal_ang": 0.01}, {"start": "a shake of the best", "atoms": 24, "energy_mJ_per_m2": 57.2, "sideways_move_from_the_ideal_ang": 0.01}], "perfect_crystal_r2SCAN": {"space_group": "P6_3/mmc (194)", "unstrained_cell_to_which_the_indices_refer": {"a_ang": 3.682, "b_ang": 3.682, "c_ang": 5.712, "alpha": 90.0, "beta": 90.0, "gamma": 120.0}, "bulk_modulus_at_fixed_shape_and_sites_GPa": 40, "atoms": [{"element": "Y", "neighbours_ang": "6 Y at 3.561, 6 Y at 3.682"}]}, "structure_r2SCAN": {"space_group": "Cmcm (63)", "cell_ang": [[3.682, 0.0, 0.0], [1.841, 6.542, 0.0], [0.0, 0.0, 33.416]], "atoms_ang": ["Y 1.841 1.962 0.234", "Y 3.682 3.932 2.565", "Y 3.682 0.401 3.020", "Y 1.841 2.368 5.359", "Y 3.682 5.450 5.823", "Y 1.841 3.859 8.365", "Y 3.682 0.858 8.365", "Y 3.682 5.450 10.908", "Y 1.841 2.368 11.372", "Y 3.682 0.401 13.710", "Y 3.682 3.932 14.165", "Y 1.841 1.962 16.496", "Y 1.841 5.485 16.943", "Y 3.682 3.515 19.274", "Y 1.841 0.504 19.729", "Y 1.841 5.080 22.067", "Y 3.682 1.997 22.531", "Y 1.841 0.047 25.074", "Y 1.841 3.588 25.074", "Y 3.682 1.997 27.616", "Y 1.841 5.080 28.080", "Y 1.841 0.504 30.419", "Y 3.682 3.515 30.873", "Y 1.841 5.485 33.205"]}, "run_times": ["r²SCAN relaxation of the perfect crystal, in the DFT code (2 atoms): 30 s on 8 vCPUs (AMD EPYC).", "a search of a boundary's structures on the learned potential PET-MAD (24 atoms): 46 s on 16 vCPUs (Intel Xeon).", "r²SCAN relaxation of a fault, with single points of it and of the perfect crystal, in the DFT code (24 atoms): 1,418 s on 16 vCPUs (Intel Xeon).", "PBEsol search for the perfect crystal's volume, in the DFT code (2 atoms): 18 s on 8 vCPUs (Intel Xeon).", "PBEsol single points on r²SCAN's structures, in the DFT code (24 atoms): 95 s on 16 vCPUs (Intel Xeon).", "RPBE search for the perfect crystal's volume, in the DFT code (2 atoms): 19 s on 8 vCPUs (Intel Xeon).", "RPBE single points on r²SCAN's structures, in the DFT code (24 atoms): 79 s on 16 vCPUs (AMD EPYC 9755).", "LDA search for the perfect crystal's volume, in the DFT code (2 atoms): 19 s on 8 vCPUs (Intel Xeon).", "LDA single points on r²SCAN's structures, in the DFT code (24 atoms): 54 s on 16 vCPUs (Intel Xeon)."]}